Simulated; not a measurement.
{"formula": "TaO2", "space_group": "I4_1/a", "property": "pair of antisites", "of": {"defect": "O and Ta on each other's sites", "ends_as": "another defect, in which an exchanged atom lies far from the site that it was given", "charge": 0}, "method": {"name": "r²SCAN supercell, relaxed in a fixed cell", "program": "dft", "known_error": "It wasn't checked against measurement; in our tests larger cells changed it by up to 0.52 eV, and may change it by more where the two atoms aren't neighbours or leave their sites."}, "notes": ["Two nearby atoms of unlike elements, from among O and Ta, were exchanged in a supercell of 96 atoms that repeats every 11.4 Å, and all atoms were relaxed in the fixed cell.", "Only the neutral defect was calculated, though in a crystal with a gap a charged one may cost less.", "An element's sites are numbered in the order in which the structure lists them.", "The values leave out spin–orbit coupling."], "caution": "Some of these results are doubtful; see the notes after them.", "values": {"energy_to_exchange_two_nearby_atoms_eV": 6.15}, "structure": {"origin_choice": 2, "cell": {"a": 9.696, "c": 5.95}, "sites": [["Ta", "16f", 0.0107, 0.0064, 0.2749], ["O", "16f", 0.102, 0.4019, 0.0077], ["O", "16f", 0.1099, 0.3844, 0.4852]], "relaxed_in": "r²SCAN", "starting_structure": "a guess, made by putting other elements into another crystal's structure, and relaxing or resizing it with learned potentials"}, "ground_state": {"method": "r²SCAN", "program": "dft", "energy_above_hull_meV_per_atom": 40, "magnetic_order": "none"}, "notes_on_the_results": {"notes": ["The cheapest pair that stays exchanged is O2–Ta (3.51 Å), whose exchange takes 6.15 eV.", "The exchanged Ta ends 1.5 Å and the exchanged O ends 1.6 Å from the site that it was given, so the energy is that of what the swap turns into, and not of a plain pair of antisites. The distances that shorten by 0.4 Å or more, to under 3.6 Å, are 1 O–Ta from 3.60 to 1.92 Å, 1 O–Ta from 2.85 to 1.92 Å, 1 Ta–Ta from 3.60 to 2.82 Å, 1 Ta–Ta from 3.71 to 2.92 Å, 2 O–Ta from 2.69 to 2.05 Å, 1 O–Ta from 2.90 to 2.07 Å and 33 more, which may include new bonds. In all, 2 Ta and 2 O move by 1.1 to 1.6 Å.", "The crystal's gap in r²SCAN is 0.43 eV, and the swap leaves 2.0 electrons in it, about 0.1 eV above the valence band.", "A learned potential (PET-OMat) finds that O2–Ta (3.51 Å) goes back, so DFT started that pair from the undistorted crystal. Also relaxed: O1–Ta (3.77 Å), 0.02 eV higher; O2–Ta (3.41 Å), 1.50 eV higher. O1–Ta (2.12 Å), O2–Ta (2.09 Å), O2–Ta (2.01 Å), O1–Ta (2.15 Å), O1–Ta (1.95 Å), O1–Ta (3.60 Å) and O2–Ta (3.76 Å) don't count, since on relaxing one of the two atoms goes back to its own site, or to another site of its element, or a like atom takes the site that it left. But the exchange of O1–Ta (2.12 Å) then leaves another defect, with an atom of Ta 1.4 Å from the nearest Ta site. That takes only about 2.9 eV, on the relaxation's k-points and with no further check, so the crystal may disorder more easily than its swap suggests. Further pairs were relaxed only with that potential, which puts O1–Ta (4.07 Å), O2–Ta (3.72 Å), O1–Ta (3.74 Å) and O1–Ta (3.71 Å) higher, though it can misrank them. The relaxation kept any symmetry that the pair has, which may be all that stops its atoms from going back.", "The remaining notes are on the crystal's structure and ground state.", "In r²SCAN, a gap as narrow as this crystal's is often half the real one, or less."]}, "run_times": {"this_property": ["The learned potential PET-OMat, relaxations of a supercell with an antisite pair, 2 runs (96 atoms): 98 s (5 defect positions) and 2.3 min (9 defect positions) on 16 vCPUs (AMD EPYC).", "r²SCAN relaxation in a fixed cell, 11 runs (96 atoms, 2×2×2 k-mesh): from 66 s (12 steps) to 3.0 min (23 steps) on 16 vCPUs (AMD EPYC), summing to 23 min.", "r²SCAN single point, 23 runs: from 20 s (24 atoms, 128 k-points) to 2.1 min (96 atoms, 2×2×2 k-mesh, spin-polarised) on 16 vCPUs (AMD EPYC), summing to 27 min.", "r²SCAN single point (24 atoms, 32 k-points): 8 s on 4 vCPUs (AMD EPYC).", "Together these used 14 vCPU-hours.", "Its runs, timed or not, include those on the perfect crystal."]}}